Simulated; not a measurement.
{"formula": "LiCa2CoN2", "space_group": "P4_2/mnm", "property": "effective masses", "method": {"name": "r²SCAN without spin–orbit coupling or phonons, as the bare bands' conductivity masses, averaged over each edge's carriers at 300 K", "program": "The DFT code and BoltzTraP2 26.3.1", "known_error": "We have no test on magnets or on bands as narrow as its holes', whose masses depend strongly on the functional, and whose real carriers often hop as small polarons."}, "notes": ["A carrier's mass is the harmonic mean over directions.", "The distance to the next band is the least at one k-point, among the states within 0.1 eV of the edge.", "A density-of-states mass is that of one band with both spins which would hold as many carriers.", "The moments are held in their order, which a real crystal may have lost at 300 K. Another order, even of nearly the same energy, can halve or double a heavy mass.", "Coordinates of k are in the reciprocal axes of the conventional cell.", "The remaining notes are on the crystal's structure and ground state.", "r²SCAN can choose the wrong magnetic order, or give one to a crystal that really has none."], "caution": "Some of these results are doubtful; see the notes after them.", "values": {"electron_mass_mₑ": 1.3, "electron_masses_by_direction_mₑ": {"in the ab plane": 0.94, "along c": 10}, "electron_density_of_states_mass_mₑ": 4.6, "effective_density_of_conduction_states_at_300_K_per_cm3": 2.5e+20, "conduction_bottom_at": "near k = (0.07, 0.07, 0)", "distance_to_the_next_conduction_band_of_its_spin_eV": 0.0, "distance_to_the_conduction_bottom_of_the_other_spin_eV": 0.12, "hole_mass_mₑ": 6.3, "hole_masses_by_direction_mₑ": {"in the ab plane": 6.3, "along c": 6.2}, "hole_density_of_states_mass_mₑ": 6.8, "effective_density_of_valence_states_at_300_K_per_cm3": 4.4e+20, "valence_top_at": "M", "distance_to_the_next_valence_band_of_its_spin_eV": 0.0, "distance_to_the_valence_top_of_the_other_spin_eV": 0.44}, "structure": {"cell": {"a": 5.231, "c": 6.7}, "sites": [["Li", "2a", 0, 0, 0], ["Ca", "4d", 0, 0.5, 0.25], ["Co", "2b", 0, 0, 0.5], ["N", "4f", 0.26, 0.26, 0]], "relaxed_in": "r²SCAN", "starting_structure": "a guess, made by putting other elements into another crystal's structure, and relaxing or resizing it with learned potentials"}, "ground_state": {"method": "r²SCAN", "program": "dft", "energy_above_hull_meV_per_atom": 0, "magnetic_order": "ferromagnetic"}, "notes_on_the_results": {"notes": ["Two bands of one spin meet at the valence top, to within 5 meV.", "HSE06 puts the conduction bottom at Γ, so the electrons' masses may differ from these.", "The gap of these bands, 0.91 eV, is well under HSE06's, 2.15, but HSE06 can overstate the gaps of such compounds, so either may be the nearer.", "The remaining notes are on the crystal's structure and ground state.", "Without a U, the gap in r²SCAN of a compound with moments on an open d shell can be several times too narrow."]}, "run_times": {"this_property": ["r²SCAN single point with band energies, 6 runs (12 atoms, 256 k-points, spin-polarised): from 6 s (bands at 40 k-points) to 39 s (bands at 320 k-points) on 16 vCPUs, summing to 2.0 min.", "r²SCAN single point with band energies (12 atoms, 256 k-points, bands at 1 k-point, spin-polarised): 29 s on 4 vCPUs (Intel Xeon).", "BoltzTraP2, band interpolation and Boltzmann transport (12 atoms, 13 bands, 729 irreducible k-points): 24 s on 4 vCPUs (Intel Xeon).", "Together these used 35 vCPU-minutes."]}}